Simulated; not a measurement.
{"material": "R-3c LaAlO₃(10-14) on Pnma SrTa₂O₆(100)", "family": "junctions of semiconductors and insulators", "design": {"substrate": "SrTa2O6", "film": "LaAlO3", "fit": 1}, "method": "One abrupt interface between two stoichiometric slabs in vacuum, at 0 K, with the film strained to the substrate. Indices are on the axes of each space group's standard setting. Each crystal was relaxed beforehand in r²SCAN+rVV10 in VASP. The learned potential PET-MAD ranked its faces and endings, and with D3 chose the arrangement, and but for magnetic metals and some other magnets set the film's thinning and inner displacements and each slab's far face, which DFT holds as they are. r²SCAN+rVV10 in our DFT code (PAW, 480 eV, dipole correction) relaxed up to 6 Å on each side of the interface, and the same atoms of each slab alone, for up to three pairs of endings. The values are those of the pair with the highest work of separation less the cost of its two cuts, which is the potential's less what the bare slabs gain in DFT. Band edges are those of the unstrained bulk crystals in HSE06, plus any spin–orbit shift from r²SCAN in VASP, lined up by the atoms' potentials in each slab's middle, and followed to the interface along any field there.", "check_against_measurements": {"summary": "The valence offsets were compared with published measurements on 103 pairs, whatever face was measured, and the conduction offsets on 40, many of them derived from measured gaps. They were 0.91 and 0.93 eV off (root mean square). Half of the valence offsets were within 0.38 eV, but 19 missed by over 1 eV, and the worst by 3.9 eV. Sorted afterwards, those with a face that is said to be made neutral by a partly filled plane, or with a warning of a field, did no better than predicting no change, and those with a gap of over 6 eV were about 1.2 eV off. The work and the dipole are unchecked. About a fifth of the library was added after this comparison: most of its magnets, ordered alloys and semimetals, every crystal of over 24 atoms, and those with Pr, Nd or a noble gas.", "properties": {"valence offset": {"bar": "missed, with a mean error in a change of 0.92 eV, against a bar of 0.35 and 1.76 for predicting no change", "least_change_taken_as_resolved": "0.95 eV"}, "conduction offset": {"bar": "missed, with a mean error in a change of 0.70 eV, against a bar of 0.35 and 1.42 for predicting no change", "least_change_taken_as_resolved": "0.95 eV"}}}, "warnings": ["Only those faces of SrTa₂O₆ that have small cells were tried, so it may have one of lower energy.", "Nothing tests how far the two crystals would react in time, or whether this interface could be grown. Other faces, endings or oxygen contents can give very different values."], "caution": "Some of these results are doubtful; see the notes after them.", "substrate": {"formula": "SrTa2O6", "space_group": "Pnma", "lattice_lengths_A": [11.004, 7.622, 5.608], "face": "(100)", "cells_in_the_ending": 1, "outer_planes_before_relaxing": "SrO₂, Ta₂O₂ at 1.3 Å, O₂ at 2.1 Å, O₂ at 2.9 Å", "on_the_relaxed_bare_face": "each element's outermost atom lies at a depth of 0.0 Å for O, 0.4 Å for Sr and 1.6 Å for Ta", "hse06_gap_eV": 4.8, "r2scan_rvv10_gap_without_spin_orbit_coupling_eV": 3.81, "spin_orbit_coupling_included": true, "bare_ionisation_energy_eV": 7.84, "bare_electron_affinity_eV": 3.03}, "film": {"formula": "LaAlO3", "space_group": "R-3c", "lattice_lengths_A": [5.35, 5.35, 13.066], "face": "(10-14)", "cells_in_the_ending": 1, "outer_planes_before_relaxing": "O₂, La₂Al₂O₂ at 1.4 Å, O₄ at 2.7 Å (the cut goes through a plane of O₄, and leaves it partly filled, with O₂)", "on_the_relaxed_bare_face": "each element's outermost atom lies at a depth of 0.0 Å for O, 0.9 Å for La and 1.1 Å for Al", "note": "The lattice lengths are the unstrained crystal's, and the bare levels the strained film's.", "hse06_gap_eV": 5.24, "r2scan_rvv10_gap_without_spin_orbit_coupling_eV": 4.34, "spin_orbit_coupling_included": true, "bare_ionisation_energy_eV": 7.4, "bare_electron_affinity_eV": 2.16}, "fit": "1 cell of LaAlO₃(10-14) on 1 of SrTa₂O₆(100), with [1-210] along [001], in 42.7 Å² and 142 atoms; the film is strained by +4.8% and +0.8% in the plane and −0.9% along its normal", "values": {"valence_offset_eV": 0.55, "conduction_offset_eV": 0.99, "work_of_separation_J_per_m2": 2.99, "shortest_distance_across_A": 1.96, "interface_dipole_eV": 0.12, "alignment": "staggered (type II), with the lower conduction edge in SrTa₂O₆ and the higher valence edge in LaAlO₃"}, "standard_errors": {"work_of_separation_J_per_m2": 0.1, "interface_dipole_eV": 0.1, "shortest_distance_across_A": 0.01}, "definitions": {"valence_offset_eV": "The film's valence edge less the substrate's.", "conduction_offset_eV": "The film's conduction edge less the substrate's.", "work_of_separation_J_per_m2": "The energy to part the interface into two relaxed slabs, with the film still strained.", "shortest_distance_across_A": "The shortest distance between an atom of the substrate and one of the film.", "interface_dipole_eV": "How far joining raises the film's levels against the substrate's, from where a common vacuum level puts them.", "standard_errors": "Rough allowances for tied endings, a field in a slab, charge in r²SCAN's bands or a semimetal's gap on the k-mesh. They aren't statistical, and leave out the method's own error."}, "search": ["the learned potential PET-MAD, with D3's dispersion, relaxed 32 placings of 3 pairs of endings, and has a work of separation of 3.03 J/m² for this one", "SrTa₂O₆ ends, before relaxing and in one cell of its face, in SrO₂, Ta₂O₂ at 1.3 Å, O₂ at 2.1 Å, O₂ at 2.9 Å", "LaAlO₃ ends, before relaxing and in one cell of its face, in O₂, La₂Al₂O₂ at 1.4 Å, O₄ at 2.7 Å (the cut goes through a plane of O₄, and leaves it partly filled, with O₂)"], "other_endings": ["in the same DFT with LaAlO₃ ending in O₂, La₂Al₂O₂ at 1.3 Å, O₄ at 2.6 Å (the cut goes through a plane of O₄, and leaves it partly filled, with O₂), which ranks 0.02 J/m² behind: valence offset +0.56 eV, conduction offset +1.00 eV, dipole +0.20 eV and work of separation 2.79 J/m², with a bare ionisation energy of 7.48 eV for LaAlO₃ and Al–O nearest across (its joined cell's furthest atom, of O, moved 2.64 Å; less sure, for a rearranged joined cell)", "in the same DFT with LaAlO₃ ending in another arrangement of the same planes, which ranks 0.08 J/m² behind: valence offset +0.54 eV, conduction offset +0.99 eV, dipole +0.32 eV and work of separation 2.88 J/m², with a bare ionisation energy of 7.62 eV for LaAlO₃ and O–Ta nearest across (its joined cell's furthest atom, of O, moved 2.76 Å; less sure, for a rearranged joined cell)", "another pair of endings ties with the first, in this ranking or in the potential's alone, so its values could have come first"], "bonding": "shortest distance across 1.96 Å (Al–O, the film's atom first); contacts within 1.17 times their covalent radii and 0.7 Å of both atoms' shortest: Al–O 4.7 per nm² at 1.96–1.97 Å, O–Ta 4.7 per nm² at 2.04–2.06 Å, O–Sr 7.0 per nm² at 2.52–2.57 Å, La–O 4.7 per nm² at 2.60–2.86 Å", "structure": {"cell_A": [[5.608, 0.0, 0.0], [0.0, 7.622, 0.0], [0.0, 0.0, 53.76]], "symbols": "O O Sr O Ta Ta O O O O O O Ta Ta O Sr O O O O Sr O Ta Ta O O O O O O Ta Ta O Sr O O O O Sr O Ta Ta O O O O O O Ta Ta O Sr O O O O Sr O Ta Ta O O O O O O Ta Ta O Sr O O O O La La Al Al O O O O O O La La Al Al O O O O O O La La Al Al O O O O O O La La Al Al O O O O O O La La Al Al O O O O O O La La Al Al O O O O O O La La Al Al O O O O", "substrate_atoms": 72, "positions_from_the_learned_potential_A": [[3.25, 0.17, 6.83], [3.26, 3.65, 6.83], [4.84, 1.91, 7.22], [1.99, 5.72, 8.28], [2.43, 7.59, 8.42], [2.44, 3.85, 8.42], [2.75, 1.91, 8.79], [0.53, 3.45, 8.8], [0.52, 0.36, 8.8], [3.59, 4.26, 9.9], [3.59, 7.18, 9.9], [0.25, 5.72, 10.55], [5.37, 0.01, 10.56], [5.37, 3.79, 10.56], [4.87, 1.91, 10.73], [2.58, 5.72, 11.76], [1.22, 0.27, 11.86], [1.22, 3.55, 11.86], [4.38, 7.36, 12.4], [4.38, 4.08, 12.4], [3.02, 1.91, 12.57], [0.79, 5.72, 13.56], [0.21, 7.59, 13.7], [0.21, 3.84, 13.7], [5.43, 1.91, 13.75], [2.02, 3.43, 14.47], [2.02, 0.38, 14.47], [4.83, 4.19, 15.29], [4.83, 7.24, 15.29], [2.62, 5.72, 16.02], [3.02, 0.03, 16.07], [3.02, 3.78, 16.07], [3.59, 1.91, 16.2], [0.21, 5.72, 17.2], [1.58, 0.26, 17.37], [1.58, 3.55, 17.37], [4.03, 7.36, 17.9], [4.03, 4.08, 17.9], [5.39, 1.91, 18.07], [2.01, 5.72, 19.06], [2.59, 7.59, 19.2], [2.59, 3.84, 19.2], [2.99, 1.91, 19.25], [0.78, 3.43, 19.97], [0.78, 0.38, 19.97], [3.59, 4.19, 20.79], [3.59, 7.24, 20.79], [0.18, 5.72, 21.52], [5.4, 0.03, 21.57], [5.4, 3.78, 21.57], [4.82, 1.91, 21.71], [2.59, 5.72, 22.7], [1.22, 0.26, 22.87], [1.22, 3.55, 22.87], [4.36, 7.36, 23.36], [4.36, 4.07, 23.37], [3.02, 1.91, 23.65], [0.76, 5.72, 24.66], [0.19, 7.61, 24.67], [0.19, 3.82, 24.68], [5.45, 1.9, 24.68], [1.91, 3.47, 25.66], [1.9, 0.34, 25.68], [4.61, 4.1, 26.13], [4.6, 7.33, 26.11], [2.69, 5.72, 27.32], [2.99, 0.05, 27.26], [2.97, 3.76, 27.26], [3.38, 1.91, 27.52], [0.18, 5.72, 27.58], [1.6, 0.12, 28.66], [1.55, 3.69, 28.6], [4.08, 3.89, 46.93], [4.11, 7.6, 46.87], [3.17, 1.94, 45.99], [3.05, 5.75, 45.92], [5.58, 3.88, 45.84], [0.01, 7.61, 45.8], [0.06, 1.95, 45.85], [0.41, 5.73, 45.98], [1.69, 0.13, 44.83], [4.46, 4.01, 44.43], [1.61, 3.74, 44.72], [4.54, 7.5, 44.34], [0.26, 5.72, 43.22], [0.24, 1.96, 43.29], [3.0, 0.03, 43.26], [3.01, 3.84, 43.26], [2.77, 5.75, 43.25], [3.16, 1.93, 43.29], [4.41, 3.96, 41.92], [1.46, 0.16, 42.07], [4.24, 7.53, 41.78], [1.61, 3.7, 41.93], [3.02, 1.93, 40.61], [2.98, 5.74, 40.61], [0.19, 3.84, 40.61], [0.19, 0.02, 40.61], [5.6, 1.93, 40.61], [0.39, 5.74, 40.61], [1.7, 0.15, 39.39], [4.29, 3.96, 39.38], [1.49, 3.71, 39.19], [4.51, 7.52, 39.19], [0.21, 5.73, 37.96], [0.17, 1.92, 37.96], [3.0, 0.02, 37.96], [3.0, 3.83, 37.96], [2.8, 5.73, 37.96], [3.2, 1.92, 37.96], [4.51, 3.95, 36.74], [1.49, 0.14, 36.74], [4.29, 7.51, 36.54], [1.7, 3.7, 36.55], [3.02, 1.92, 35.32], [2.98, 5.73, 35.32], [0.19, 3.82, 35.32], [0.19, 0.01, 35.32], [5.6, 1.92, 35.32], [0.39, 5.73, 35.32], [1.67, 0.15, 34.06], [4.3, 3.96, 34.09], [1.51, 3.68, 33.92], [4.47, 7.49, 33.95], [0.2, 5.72, 32.66], [0.19, 1.9, 32.66], [3.01, 0.01, 32.7], [2.99, 3.81, 32.69], [2.78, 5.72, 32.69], [3.22, 1.91, 32.7], [4.47, 3.96, 31.44], [1.6, 0.17, 31.36], [4.38, 7.48, 31.35], [1.69, 3.65, 31.27], [3.05, 1.9, 30.09], [2.95, 5.72, 30.14], [0.18, 3.77, 30.01], [0.17, 0.05, 30.01], [5.55, 1.91, 30.14], [0.45, 5.72, 30.1], [4.27, 4.05, 28.82], [4.31, 7.38, 28.78]], "relaxed_positions_A": [[3.25, 0.17, 6.83], [3.26, 3.65, 6.83], [4.84, 1.91, 7.22], [1.99, 5.72, 8.28], [2.43, 7.59, 8.42], [2.44, 3.85, 8.42], [2.75, 1.91, 8.79], [0.53, 3.45, 8.8], [0.52, 0.36, 8.8], [3.59, 4.26, 9.9], [3.59, 7.18, 9.9], [0.25, 5.72, 10.55], [5.37, 0.01, 10.56], [5.37, 3.79, 10.56], [4.87, 1.91, 10.73], [2.58, 5.72, 11.76], [1.22, 0.27, 11.86], [1.22, 3.55, 11.86], [4.38, 7.36, 12.4], [4.38, 4.08, 12.4], [3.02, 1.91, 12.57], [0.79, 5.72, 13.56], [0.21, 7.59, 13.7], [0.21, 3.84, 13.7], [5.43, 1.91, 13.75], [2.02, 3.43, 14.47], [2.02, 0.38, 14.47], [4.83, 4.19, 15.29], [4.83, 7.24, 15.29], [2.62, 5.72, 16.02], [3.02, 0.03, 16.07], [3.02, 3.78, 16.07], [3.59, 1.91, 16.2], [0.21, 5.72, 17.2], [1.58, 0.26, 17.37], [1.58, 3.55, 17.37], [4.03, 7.36, 17.9], [4.03, 4.08, 17.9], [5.39, 1.91, 18.07], [2.01, 5.72, 19.06], [2.59, 7.59, 19.2], [2.59, 3.84, 19.2], [2.99, 1.91, 19.25], [0.78, 3.43, 19.97], [0.78, 0.38, 19.97], [3.59, 4.19, 20.79], [3.59, 7.24, 20.79], [0.18, 5.72, 21.52], [5.4, 0.03, 21.57], [5.4, 3.78, 21.57], [4.82, 1.91, 21.71], [2.59, 5.72, 22.7], [1.22, 0.26, 22.87], [1.22, 3.55, 22.87], [4.37, 7.36, 23.36], [4.37, 4.08, 23.37], [3.02, 1.91, 23.63], [0.75, 5.72, 24.67], [0.2, 7.61, 24.68], [0.19, 3.82, 24.68], [5.43, 1.91, 24.68], [1.92, 3.46, 25.65], [1.91, 0.35, 25.67], [4.62, 4.1, 26.14], [4.61, 7.33, 26.12], [2.69, 5.72, 27.29], [2.99, 0.05, 27.26], [2.97, 3.76, 27.26], [3.38, 1.91, 27.51], [0.18, 5.72, 27.58], [1.6, 0.12, 28.66], [1.55, 3.69, 28.6], [4.08, 3.89, 46.95], [4.11, 7.61, 46.89], [3.17, 1.94, 46.01], [3.05, 5.75, 45.95], [5.58, 3.89, 45.86], [0.01, 7.61, 45.83], [0.06, 1.95, 45.88], [0.41, 5.74, 46.0], [1.69, 0.14, 44.86], [4.46, 4.01, 44.45], [1.61, 3.74, 44.74], [4.54, 7.5, 44.36], [0.26, 5.73, 43.24], [0.24, 1.97, 43.31], [3.0, 0.03, 43.28], [3.02, 3.85, 43.28], [2.77, 5.75, 43.27], [3.16, 1.93, 43.31], [4.41, 3.97, 41.95], [1.46, 0.16, 42.09], [4.24, 7.53, 41.8], [1.61, 3.71, 41.95], [3.02, 1.93, 40.63], [2.98, 5.74, 40.63], [0.19, 3.84, 40.63], [0.19, 0.03, 40.63], [5.6, 1.93, 40.63], [0.39, 5.74, 40.63], [1.7, 0.15, 39.41], [4.29, 3.96, 39.41], [1.49, 3.71, 39.21], [4.51, 7.52, 39.21], [0.21, 5.74, 37.99], [0.17, 1.93, 37.99], [3.0, 0.02, 37.99], [3.0, 3.83, 37.99], [2.8, 5.74, 37.99], [3.2, 1.93, 37.99], [4.51, 3.95, 36.76], [1.49, 0.14, 36.76], [4.29, 7.51, 36.57], [1.7, 3.7, 36.57], [3.02, 1.92, 35.34], [2.98, 5.73, 35.34], [0.19, 3.83, 35.34], [0.19, 0.01, 35.34], [5.6, 1.92, 35.34], [0.39, 5.73, 35.34], [1.67, 0.16, 34.07], [4.3, 3.97, 34.11], [1.5, 3.68, 33.92], [4.47, 7.48, 33.96], [0.19, 5.72, 32.68], [0.19, 1.91, 32.68], [3.02, 0.01, 32.71], [2.99, 3.81, 32.71], [2.76, 5.72, 32.69], [3.23, 1.91, 32.71], [4.47, 3.97, 31.45], [1.6, 0.18, 31.36], [4.37, 7.47, 31.35], [1.69, 3.64, 31.27], [3.05, 1.9, 30.09], [2.96, 5.72, 30.14], [0.18, 3.77, 30.01], [0.17, 0.05, 30.01], [5.54, 1.91, 30.14], [0.46, 5.72, 30.1], [4.28, 4.06, 28.82], [4.32, 7.37, 28.78]], "largest_force_eV_per_A": 0.009}, "notes_on_the_results": {"warnings": ["LaAlO₃'s bare levels, and so the dipole, are those of its partly filled plane, and may be far from a real surface's. So may the line-up, where the crystals hardly bond."]}, "run_times": ["structure search with the learned potential PET-MAD and D3 (142 atoms): 507 s on 16 vCPUs (AMD EPYC).", "r²SCAN+rVV10 potentials and edges of a bulk crystal in our DFT code, 2 runs (10 to 36 atoms): 9 to 10 s each on 16 vCPUs (AMD EPYC, Intel Xeon).", "HSE06 band edges of a bulk crystal in our DFT code (36 atoms): 20 s on 60 vCPUs (AMD EPYC).", "HSE06 band edges of a bulk crystal in our DFT code (10 atoms): 6 s on 16 vCPUs (AMD EPYC).", "r²SCAN+rVV10 relaxation of a slab in our DFT code, 7 runs (70 to 142 atoms): 40 to 750 s each on 16 vCPUs (AMD EPYC, Intel Xeon).", "r²SCAN+rVV10 single point of a slab in our DFT code, 7 runs (70 to 142 atoms): 28 to 181 s each on 16 vCPUs (AMD EPYC, Intel Xeon)."]}